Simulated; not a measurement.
{"material": "Cc Cu₂GeS₃(010) on F-43m CuCl(110)", "family": "junctions of semiconductors and insulators", "design": {"substrate": "CuCl", "film": "Cu2GeS3", "fit": 1}, "method": "One abrupt interface between two stoichiometric slabs in vacuum, at 0 K, with the film strained to the substrate. Indices are on the axes of each space group's standard setting. Each crystal was relaxed beforehand in r²SCAN+rVV10 in VASP. The learned potential PET-MAD ranked its faces and endings, and with D3 chose the arrangement, and but for magnetic metals and some other magnets set the film's thinning and inner displacements and each slab's far face, which DFT holds as they are. r²SCAN+rVV10 in our DFT code (PAW, 480 eV, dipole correction) relaxed up to 6 Å on each side of the interface, and the same atoms of each slab alone, for up to three pairs of endings. The values are those of the pair with the highest work of separation less the cost of its two cuts, which is the potential's less what the bare slabs gain in DFT. Band edges are those of the unstrained bulk crystals in HSE06, plus any spin–orbit shift from r²SCAN in VASP, lined up by the atoms' potentials in each slab's middle, and followed to the interface along any field there.", "check_against_measurements": {"summary": "The valence offsets were compared with published measurements on 103 pairs, whatever face was measured, and the conduction offsets on 40, many of them derived from measured gaps. They were 0.91 and 0.93 eV off (root mean square). Half of the valence offsets were within 0.38 eV, but 19 missed by over 1 eV, and the worst by 3.9 eV. Sorted afterwards, those with a face that is said to be made neutral by a partly filled plane, or with a warning of a field, did no better than predicting no change, and those with a gap of over 6 eV were about 1.2 eV off. The work and the dipole are unchecked. About a fifth of the library was added after this comparison: most of its magnets, ordered alloys and semimetals, every crystal of over 24 atoms, and those with Pr, Nd or a noble gas.", "properties": {"valence offset": {"bar": "missed, with a mean error in a change of 0.92 eV, against a bar of 0.35 and 1.76 for predicting no change", "least_change_taken_as_resolved": "0.95 eV"}, "conduction offset": {"bar": "missed, with a mean error in a change of 0.70 eV, against a bar of 0.35 and 1.42 for predicting no change", "least_change_taken_as_resolved": "0.95 eV"}}}, "known_limit": "Our DFT code often warns that a k-mesh, which is shifted off Γ, lacks the crystal's symmetry. For 107 bulk crystals with that warning, the HSE06 gaps were within 0.1 eV of VASP's. Its effect on the slabs is untested.", "warnings": ["Nothing tests how far the two crystals would react in time, or whether this interface could be grown. Other faces, endings or oxygen contents can give very different values."], "substrate": {"formula": "CuCl", "space_group": "F-43m", "lattice_lengths_A": [5.329, 5.329, 5.329], "face": "(110)", "cells_in_the_ending": 1, "outer_planes_before_relaxing": "CuCl, CuCl at 1.9 Å", "on_the_relaxed_bare_face": "each element's outermost atom lies at a depth of 0.0 Å for Cl and 1.1 Å for Cu", "hse06_gap_eV": 2.36, "r2scan_rvv10_gap_without_spin_orbit_coupling_eV": 0.94, "spin_orbit_coupling_included": true, "bare_ionisation_energy_eV": 5.83, "bare_electron_affinity_eV": 3.47}, "film": {"formula": "Cu2GeS3", "space_group": "Cc", "lattice_lengths_A": [6.401, 11.17, 6.419], "face": "(010)", "cells_in_the_ending": 1, "outer_planes_before_relaxing": "CuGeS₂, Cu₂S₂ at 1.9 Å", "on_the_relaxed_bare_face": "each element's outermost atom lies at a depth of 0.0 Å for S, 0.7 Å for Ge and 0.7 Å for Cu", "note": "The lattice lengths are the unstrained crystal's, and the bare levels the strained film's.", "hse06_gap_eV": 1.23, "r2scan_rvv10_gap_without_spin_orbit_coupling_eV": 0.46, "spin_orbit_coupling_included": true, "bare_ionisation_energy_eV": 5.74, "bare_electron_affinity_eV": 4.51}, "fit": "1 cell of Cu₂GeS₃(010) on 2 of CuCl(110), with [001] along [1-1-2], in 40.2 Å² and 96 atoms; the film is strained by +2.1% and +1.3% in the plane and −1.3% along its normal", "values": {"valence_offset_eV": 0.45, "conduction_offset_eV": -0.68, "work_of_separation_J_per_m2": 0.77, "shortest_distance_across_A": 2.18, "interface_dipole_eV": 0.36, "alignment": "straddling (type I), with the lower conduction edge in Cu₂GeS₃ and the higher valence edge in Cu₂GeS₃"}, "standard_errors": {}, "definitions": {"valence_offset_eV": "The film's valence edge less the substrate's.", "conduction_offset_eV": "The film's conduction edge less the substrate's.", "work_of_separation_J_per_m2": "The energy to part the interface into two relaxed slabs, with the film still strained.", "shortest_distance_across_A": "The shortest distance between an atom of the substrate and one of the film.", "interface_dipole_eV": "How far joining raises the film's levels against the substrate's, from where a common vacuum level puts them."}, "search": ["the learned potential PET-MAD, with D3's dispersion, relaxed 32 placings, and has a work of separation of 0.80 J/m² for this one", "CuCl ends, before relaxing and in one cell of its face, in CuCl, CuCl at 1.9 Å", "Cu₂GeS₃ ends, before relaxing and in one cell of its face, in CuGeS₂, Cu₂S₂ at 1.9 Å"], "other_endings": [], "bonding": "shortest distance across 2.18 Å (S–Cu, the film's atom first); contacts within 1.17 times their covalent radii and 0.7 Å of both atoms' shortest: S–Cu 5.0 per nm² at 2.18 Å, Ge–Cl 2.5 per nm² at 2.36 Å, Cu–Cl 2.5 per nm² at 2.55 Å", "structure": {"cell_A": [[3.768, 5.329, 0.0], [-3.768, 5.329, 0.0], [0.0, 0.0, 57.6]], "symbols": "Cu Cl Cu Cl Cu Cl Cu Cl Cu Cl Cu Cl Cu Cl Cu Cl Cu Cl Cu Cl Cu Cl Cu Cl Cu Cl Cu Cl Cu Cl Cu Cl Cu Cl Cu Cl Cu Cl Cu Cl Cu Cl Cu Cl Cu Cl Cu Cl S S Cu Ge S Cu Cu S Ge Cu S S S S Cu Ge S Cu Cu S Ge Cu S S S S Cu Ge S Cu Cu S Ge Cu S S S S Cu Ge S Cu Cu S Ge Cu S S", "substrate_atoms": 48, "positions_from_the_learned_potential_A": [[1.9, 2.87, 8.26], [0.01, 3.62, 7.19], [0.02, 9.81, 9.23], [-1.88, 6.17, 9.33], [-1.89, 7.87, 10.8], [-0.0, 3.78, 11.37], [0.0, 0.0, 13.05], [-1.88, 6.66, 13.05], [-1.88, 7.99, 14.94], [0.0, 4.0, 14.94], [0.0, 0.0, 16.82], [-1.88, 6.66, 16.82], [-1.88, 7.99, 18.71], [0.0, 4.0, 18.71], [0.0, 0.0, 20.59], [-1.88, 6.66, 20.59], [1.88, 2.66, 22.48], [0.0, 4.0, 22.48], [-3.65, 5.42, 24.26], [-1.91, 6.83, 24.48], [1.86, 2.92, 26.69], [-0.07, 4.02, 26.11], [3.18, 4.76, 28.19], [-1.92, 6.52, 28.2], [-1.87, 2.87, 8.26], [0.01, 8.95, 7.19], [0.02, 4.48, 9.23], [1.89, 6.17, 9.33], [1.88, 7.87, 10.8], [-0.0, 9.11, 11.37], [0.0, 5.33, 13.05], [1.88, 6.66, 13.05], [1.88, 7.99, 14.94], [0.0, 9.33, 14.94], [0.0, 5.33, 16.82], [1.88, 6.66, 16.82], [1.88, 7.99, 18.71], [0.0, 9.33, 18.71], [0.0, 5.33, 20.59], [1.88, 6.66, 20.59], [1.88, 7.99, 22.48], [0.0, 9.33, 22.48], [-0.15, 5.46, 24.23], [1.88, 6.59, 24.29], [1.89, 7.91, 26.14], [0.05, 9.32, 26.11], [0.57, 4.73, 28.2], [1.86, 6.62, 28.02], [-1.94, 6.33, 50.41], [1.92, 6.36, 50.35], [-0.02, 5.43, 49.68], [-0.0, 0.05, 49.76], [-0.03, 8.96, 48.44], [-1.89, 7.6, 48.46], [1.87, 7.64, 48.41], [-0.0, 3.62, 48.35], [-0.12, 4.95, 46.58], [0.02, 10.3, 46.57], [-1.88, 6.32, 46.55], [1.85, 6.26, 46.54], [-0.03, 3.59, 44.7], [0.0, 8.98, 44.69], [-1.86, 7.64, 44.69], [1.76, 7.63, 44.66], [1.88, 6.3, 42.89], [-0.0, 5.0, 42.88], [-0.0, 10.33, 42.85], [-1.89, 6.3, 42.84], [-2.01, 7.62, 41.07], [1.91, 7.64, 41.04], [0.01, 3.65, 41.04], [-0.03, 8.93, 41.03], [-1.91, 6.26, 39.19], [1.89, 6.32, 39.18], [0.02, 4.97, 39.18], [-0.13, 10.29, 39.15], [-0.01, 8.97, 37.38], [-1.89, 7.67, 37.36], [1.88, 7.67, 37.34], [-0.01, 3.64, 37.33], [-0.12, 4.96, 35.56], [0.02, 10.3, 35.52], [-1.88, 6.31, 35.52], [1.86, 6.26, 35.51], [-0.02, 3.59, 33.68], [-0.01, 8.97, 33.69], [-1.86, 7.62, 33.65], [1.76, 7.63, 33.64], [1.88, 6.31, 31.86], [0.01, 5.02, 31.88], [-0.03, 10.33, 31.86], [-1.9, 6.26, 31.82], [-1.9, 7.74, 30.19], [1.87, 7.85, 30.22], [0.03, 3.67, 30.02], [-0.06, 9.0, 29.99]], "relaxed_positions_A": [[1.9, 2.87, 8.26], [0.01, 3.62, 7.19], [0.02, 9.81, 9.23], [-1.88, 6.17, 9.33], [-1.89, 7.87, 10.8], [-0.0, 3.78, 11.37], [0.0, 0.0, 13.05], [-1.88, 6.66, 13.05], [-1.88, 7.99, 14.94], [0.0, 4.0, 14.94], [0.0, 0.0, 16.82], [-1.88, 6.66, 16.82], [-1.88, 7.99, 18.71], [0.0, 4.0, 18.71], [0.0, 0.0, 20.59], [-1.88, 6.66, 20.59], [1.88, 2.66, 22.48], [0.0, 4.0, 22.48], [-3.66, 5.44, 24.26], [-1.9, 6.83, 24.49], [1.86, 2.87, 26.65], [-0.07, 4.02, 26.11], [3.19, 4.75, 28.19], [-1.92, 6.5, 28.19], [-1.87, 2.87, 8.26], [0.01, 8.95, 7.19], [0.02, 4.48, 9.23], [1.89, 6.17, 9.33], [1.88, 7.87, 10.8], [-0.0, 9.11, 11.37], [0.0, 5.33, 13.05], [1.88, 6.66, 13.05], [1.88, 7.99, 14.94], [0.0, 9.33, 14.94], [0.0, 5.33, 16.82], [1.88, 6.66, 16.82], [1.88, 7.99, 18.71], [0.0, 9.33, 18.71], [0.0, 5.33, 20.59], [1.88, 6.66, 20.59], [1.88, 7.99, 22.48], [0.0, 9.33, 22.48], [-0.14, 5.45, 24.24], [1.88, 6.6, 24.29], [1.88, 7.93, 26.17], [0.04, 9.32, 26.1], [0.55, 4.73, 28.21], [1.86, 6.61, 28.02], [-1.94, 6.33, 50.42], [1.93, 6.36, 50.36], [-0.01, 5.43, 49.7], [0.0, 0.05, 49.77], [-0.03, 8.96, 48.46], [-1.89, 7.6, 48.48], [1.87, 7.64, 48.43], [0.0, 3.62, 48.36], [-0.12, 4.95, 46.6], [0.03, 10.3, 46.58], [-1.88, 6.32, 46.56], [1.85, 6.26, 46.56], [-0.02, 3.59, 44.72], [0.0, 8.98, 44.71], [-1.86, 7.63, 44.71], [1.76, 7.62, 44.68], [1.88, 6.3, 42.91], [-0.0, 5.0, 42.89], [0.0, 10.33, 42.87], [-1.89, 6.3, 42.86], [-2.01, 7.62, 41.09], [1.91, 7.64, 41.05], [0.01, 3.65, 41.05], [-0.02, 8.92, 41.04], [-1.91, 6.26, 39.21], [1.89, 6.32, 39.2], [0.02, 4.97, 39.19], [-0.13, 10.29, 39.16], [-0.01, 8.97, 37.39], [-1.88, 7.67, 37.38], [1.88, 7.67, 37.36], [-0.01, 3.64, 37.34], [-0.12, 4.96, 35.57], [0.03, 10.3, 35.54], [-1.88, 6.31, 35.54], [1.86, 6.26, 35.53], [-0.02, 3.59, 33.69], [-0.01, 8.98, 33.69], [-1.86, 7.63, 33.68], [1.75, 7.63, 33.65], [1.88, 6.3, 31.88], [0.0, 5.01, 31.88], [-0.01, 10.33, 31.86], [-1.9, 6.28, 31.83], [-1.89, 7.75, 30.2], [1.86, 7.84, 30.25], [0.02, 3.66, 30.03], [-0.05, 8.99, 30.0]], "largest_force_eV_per_A": 0.032}, "run_times": ["structure search with the learned potential PET-MAD and D3 (96 atoms): 145 s on 16 vCPUs (AMD EPYC).", "r²SCAN+rVV10 potentials and edges of a bulk crystal in our DFT code, 2 runs (2 to 12 atoms): 4 to 20 s each on 16 vCPUs (AMD EPYC).", "HSE06 band edges of a bulk crystal in our DFT code, 2 runs (2 to 12 atoms): 5 to 51 s each on 16 vCPUs (AMD EPYC).", "r²SCAN+rVV10 relaxation of a slab in our DFT code, 3 runs (48 to 96 atoms): 57 to 293 s each on 16 vCPUs (Intel Xeon).", "r²SCAN+rVV10 single point of a slab in our DFT code, 3 runs (48 to 96 atoms): 32 to 258 s each on 16 vCPUs (Intel Xeon)."]}